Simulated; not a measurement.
{"property": "nucleation of a metal on a surface: a small cluster", "metal": "Ir", "atoms": 2, "substrate": "α-cristobalite SiO₂(101) with 4.9 Si–H per nm²", "series": ["Ir clusters on α-cristobalite SiO₂(101) with 4.9 Si–H per nm², by the number of atoms", "Clusters of 2 atoms on α-cristobalite SiO₂(101) with 4.9 Si–H per nm², by the metal", "Clusters of 2 Ir atoms, by the substrate"], "slab": "The slab was cut from the bulk crystal, with two sheets of tetrahedra. Its lowest layers are held at the bulk's places, and their cut bonds are capped with H. Its top was annealed with the learned potential PET-MAD-S 1.6, and r²SCAN+rVV10 then chose among several forms. Its cell has 104 atoms.", "method": "Plane-wave PAW DFT, with a dipole correction, a 2×2 k-mesh and 0.03 eV of Gaussian smearing, from which the energies are extrapolated to none. r²SCAN+rVV10 (cutoff 570 eV) chose the structures. PBEsol (510 eV) and rev-vdW-DF2 (510 eV) relaxed those again wherever they give a value, with no wider search. All are on r²SCAN+rVV10's lattice. HSE06+D3(BJ) (510 eV) gives single points on r²SCAN+rVV10's structures. In the DFT code each final energy had a search for lower electronic states with collinear spins, which doesn't try every magnetic order. There is no spin–orbit, zero-point or thermal term, and no vibrations were calculated. The free atom is in each method's lowest state, which needn't be the real atom's.", "search": "The learned potentials PET-MAD-S v1.6.0 and PET-OMat-S v1.0.0 (with D3) and a third one relaxed 430 random, grown and altered starts, and any that split or came within 4.3 Å of its periodic image was dropped. r²SCAN+rVV10 at 450 eV on a 1×1 k-mesh shifted off Γ began to relax 8 of their low structures, and went on with 4, of which 2 had the full settings. A potential also chose some of the relaxations' steps, but every structure here ends on DFT's own forces (at most 0.06 eV/Å, or 0.08 in the other relaxed methods).", "definitions": "On the learned potentials most of this metal's clusters break bonds of this surface, so flat and heaped ones aren't compared. The energies are of the lowest structure that was met by relaxing clusters onto the surface, and include any reaction, so the binding against free atoms is only a lower bound. A positive binding is a gain.", "known_errors": "This method missed our own marks against measurements. In r²SCAN+rVV10, dimers' binding on metals had a median error of 47% (0.09 eV; always guessing the measured median gives 34%), too strong in 6 of 14, with the right sign in 10 of 11 changes over 0.1 eV. Lone atoms' binding, nearly all on metals, had a median error of 26% (0.53 eV; always guessing the measured median gives 15%), too strong in 21 of 26, with the right sign in 48 of 62 changes over 0.1 eV. Whether the flat cluster of six is the lower gave the observed wetting in 50 of 59 pairs, and wrongly said 'wets' in 9 and 'does not wet' in 0, while guessing that metals alone are wetted gets 50. No nitride, silica or passivated face was among these. A search of twice the effort from another seed, on 5 random pairs of this sort, ended over 0.1 eV lower for 3 of 10 structures and as much higher for 1 (by at most 0.6 eV, or 4% of that one's binding against free atoms).", "doubts": ["Some of these results are doubtful; see the notes after them."], "energies_eV": {"binding per atom, against lone adatoms": {"r²SCAN+rVV10": 1.13, "PBEsol": 1.34, "rev-vdW-DF2": 1.29, "HSE06+D3(BJ)": 1.05}, "energy per atom over the bulk metal": {"r²SCAN+rVV10": 2.9, "PBEsol": 2.9, "rev-vdW-DF2": 2.85}, "binding per atom, against free atoms": {"r²SCAN+rVV10": 4.68, "PBEsol": 5.47, "rev-vdW-DF2": 4.86, "HSE06+D3(BJ)": 4.33}}, "agreement_on_the_sign": {"binding per atom, against lone adatoms": "all 4 methods agree"}, "structures_in_r²SCAN+rVV10": {"surface_cell_ang": [[12.86, 0.0], [-2.05, 12.69]], "lowest": {"shape": "a line", "distances_between_neighbours_ang": [2.39], "each_atom's_nearest_in_the_slab_ang": ["H 1.55, Si 2.25, O 2.41", "H 1.54, Si 2.24"], "heights_over_the_clean_slab's_highest_atom_but_H_ang": [1.23, 1.47], "slab_bonds_parted": {"H–Si": 2}, "largest_move_of_a_slab_atom_but_H_ang": 0.38, "bader_charge_e": -1.09, "atoms'_Hirshfeld_moments_muB": [0.0, 0.0], "moment_of_the_cell_muB": 0.0, "highest_filled_and_lowest_empty_level_on_the_mesh_from_the_vacuum_eV": [-5.33, -3.98], "binding_within_the_cluster_lifted_off_and_frozen_eV": 3.71, "binding_of_that_frozen_cluster_to_the_slab_eV": 5.64, "distance_to_its_periodic_image_ang": 10.8, "atoms_from_its_middle_ang": ["Ir 0.73 -0.94 -0.12", "Ir -0.73 0.94 0.12"], "nearest_slab_atoms_ang": ["H 0.09 1.79 1.11", "H -0.19 -1.70 0.88", "Si -0.11 2.41 -1.46", "Si -0.09 -2.12 -1.86", "O 2.18 0.09 -1.75", "H 3.49 -1.20 -0.07", "O 0.30 -1.18 -3.16", "O 0.17 1.50 -2.80", "Si 1.11 0.21 -3.01", "H -3.81 1.48 -0.41", "O -1.37 3.41 -1.80", "O 0.74 -3.53 -2.00", "Si 3.63 -0.63 -1.43", "O -3.01 -0.36 -1.93"]}}, "states_in_HSE06+D3(BJ)": {"lowest": {"moment_of_the_cell_muB": 0.0, "highest_filled_and_lowest_empty_level_on_the_mesh_from_the_vacuum_eV": [-5.92, -3.53]}, "clean slab": {"band_edges_from_the_vacuum_on_a_2x2_mesh_through_Gamma_eV": [-8.93, -0.38]}}, "lone_adatom": {"binding_against_the_free_atom_eV": {"r²SCAN+rVV10": 3.55, "PBEsol": 4.14, "rev-vdW-DF2": 3.56, "HSE06+D3(BJ)": 3.29}, "in_r²SCAN+rVV10": {"each_atom's_nearest_in_the_slab_ang": ["H 1.56, Si 2.22, O 2.42"], "heights_over_the_clean_slab's_highest_atom_but_H_ang": [0.86], "slab_bonds_parted": {"H–Si": 1}, "largest_move_of_a_slab_atom_but_H_ang": 0.53, "bader_charge_e": -0.51, "atoms'_Hirshfeld_moments_muB": [0.9], "moment_of_the_cell_muB": 1.0, "highest_filled_and_lowest_empty_level_on_the_mesh_from_the_vacuum_eV": [-5.59, -3.77]}}, "free_atom's_unpaired_electrons": {"r²SCAN+rVV10": 3.0, "PBEsol": 3.0, "rev-vdW-DF2": 3.0, "HSE06+D3(BJ)": 3.0}, "bulk_metal_cohesive_energy_eV": {"r²SCAN+rVV10": 7.58, "PBEsol": 8.38, "rev-vdW-DF2": 7.71}, "clean_slab_in_r²SCAN+rVV10": {"band_edges_from_the_vacuum_on_a_2x2_mesh_through_Gamma_eV": [-8.14, -0.75]}, "notes_on_the_results": {"doubts": ["Under the lone adatom, a slab atom over 4.5 Å away moved by 0.4 Å, so its energy may include a change of the surface itself.", "On the learned potentials, bonds of the slab parted under 100% of the clusters of four that were let down on it. Such structures are many, so a lower one may well have been missed, for the lone adatom too."]}, "run_times": ["relaxations with a learned potential, and not DFT, 3 runs (105 to 106 atoms): 7 to 19 s each on one shared H100.", "search for a cluster's structures on the learned potential PET-MAD-S v1.6.0, 2 runs (105 to 106 atoms): 662 to 1,412 s each on 8 vCPUs (AMD EPYC).", "search for a cluster's structures on the learned potential PET-OMat-S v1.0.0, 2 runs (105 to 106 atoms): 505 to 1,451 s each on 8 vCPUs (AMD EPYC).", "r²SCAN+rVV10 points of a first look at a cluster, in the DFT code, 10 runs (105 to 106 atoms): 146 to 786 s each on 8 vCPUs (AMD EPYC, AMD EPYC 9755, Intel Xeon).", "r²SCAN+rVV10 points of a first look at a cluster (first steps chosen on PET-MAD-S v1.6.0, corrected to them), in the DFT code, 4 runs (105 to 106 atoms): 198 to 409 s each on 8 vCPUs (AMD EPYC 9755, Intel Xeon).", "r²SCAN+rVV10 points of a first look at a cluster (first steps chosen on PET-OMat-S v1.0.0, corrected to them), in the DFT code, 2 runs (105 to 106 atoms): 434 to 489 s each on 8 vCPUs (Intel Xeon).", "r²SCAN+rVV10 points that relax a cluster, in the DFT code, 6 runs (105 to 106 atoms): 50 to 371 s each on 8 vCPUs (AMD EPYC 9755, Intel Xeon).", "r²SCAN+rVV10 points that relax a cluster (first steps chosen on PET-MAD-S v1.6.0, corrected to them), in the DFT code (106 atoms): 87 s on 8 vCPUs (AMD EPYC).", "r²SCAN+rVV10 points that relax a cluster (first steps chosen on PET-OMat-S v1.0.0, corrected to them), in the DFT code (106 atoms): 101 s on 8 vCPUs (AMD EPYC).", "r²SCAN+rVV10 points that relax a cluster, with the search for lower states, in the DFT code, 3 runs (105 to 106 atoms): 167 to 445 s each on 16 vCPUs (AMD EPYC, Intel Xeon).", "r²SCAN+rVV10 points that relax a cluster, with the search for lower states (first steps chosen on PET-MAD-S v1.6.0, corrected to them), in the DFT code (106 atoms): 338 s on 16 vCPUs (Intel Xeon).", "PBEsol points that relax a cluster, with the search for lower states, in the DFT code, 2 runs (105 to 106 atoms): 315 to 377 s each on 16 vCPUs (Intel Xeon 6975P-C, Intel Xeon Platinum 8259CL).", "rev-vdW-DF2 points that relax a cluster, with the search for lower states, in the DFT code, 2 runs (105 to 106 atoms): 217 to 231 s each on 16 vCPUs (AMD EPYC, Intel Xeon).", "HSE06+D3(BJ) single point of a cluster on its slab, with the search for lower states, in the DFT code, 2 runs (105 to 106 atoms): 42 to 80 s each on one H100.", "r²SCAN+rVV10 single points of a cluster lifted off its slab, with the search for lower states, in the DFT code (2 atoms): 327 s on 8 vCPUs (AMD EPYC 9755).", "r²SCAN+rVV10 relaxation of a clean slab (104 atoms): 216 s on 16 vCPUs (Intel Xeon).", "test of whether clusters break a slab's bonds, on the learned potential PET-MAD-S v1.6.0 (108 atoms): 170 s on 4 vCPUs (Intel Xeon).", "test of whether clusters break a slab's bonds, on the learned potential PET-OMat-S v1.0.0 (108 atoms): 142 s on 4 vCPUs (Intel Xeon).", "drawing of a cluster's random starts, 5 runs (105 to 107 atoms): 2 to 4 s each on 4 vCPUs (Intel Xeon).", "PBEsol relaxation of a clean slab, 2 runs (104 atoms): 31 to 261 s each on 16 vCPUs (AMD EPYC, AMD EPYC 9755).", "rev-vdW-DF2 relaxation of a clean slab, 2 runs (104 atoms): 123 to 143 s each on 16 vCPUs (AMD EPYC, AMD EPYC 9755).", "r²SCAN+rVV10 single point of a clean slab, with the search for lower states, in the DFT code (104 atoms): 122 s on 16 vCPUs (AMD EPYC).", "r²SCAN+rVV10 states of a free atom in the DFT code (1 atoms): 242 s on 8 vCPUs (AMD EPYC).", "r²SCAN+rVV10 relaxation of a bulk metal in the DFT code (1 atoms): 12 s on 8 vCPUs (AMD EPYC).", "r²SCAN+rVV10 single point of a clean slab, for its band edges, in the DFT code (104 atoms): 17 s on 32 vCPUs (Intel Xeon).", "PBEsol single point of a clean slab, with the search for lower states, in the DFT code (104 atoms): 140 s on 16 vCPUs (AMD EPYC 9755).", "PBEsol states of a free atom in the DFT code (1 atoms): 33 s on 8 vCPUs (AMD EPYC).", "PBEsol relaxation of a bulk metal in the DFT code (1 atoms): 8 s on 8 vCPUs (AMD EPYC).", "rev-vdW-DF2 single point of a clean slab, with the search for lower states, in the DFT code (104 atoms): 222 s on 16 vCPUs (Intel Xeon).", "rev-vdW-DF2 states of a free atom in the DFT code (1 atoms): 81 s on 8 vCPUs (AMD EPYC).", "rev-vdW-DF2 relaxation of a bulk metal in the DFT code (1 atoms): 10 s on 8 vCPUs (AMD EPYC).", "HSE06+D3(BJ) single point of a clean slab, with the search for lower states, in the DFT code (104 atoms): 1,295 s on 32 vCPUs (AMD EPYC 9755).", "HSE06+D3(BJ) states of a free atom in the DFT code (1 atoms): 86 s on 8 vCPUs (AMD EPYC).", "HSE06+D3(BJ) single point of a clean slab, for its band edges, in the DFT code (104 atoms): 117 s on 32 vCPUs (AMD EPYC 9755)."]}